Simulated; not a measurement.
{"formula": "La5Pd2O12", "space_group": "C2/m", "property": "a calculation that gave no result", "of": {"calculation": "the phonons' Boltzmann equation", "settings": {"functional": "r2SCAN", "temperature": 300, "grain": 100}}, "method": {"name": "the phonons' Boltzmann equation, for the crystal as relaxed in r²SCAN", "program": "dft"}, "notes": ["The remaining notes are on the crystal's structure and ground state.", "Without a U, r²SCAN can turn an insulating oxide or halide with moments into a metal.", "r²SCAN can give a metal moments that are too large, or that the real one lacks, and can choose the wrong order."], "structure": {"cell": {"a": 12.972, "b": 6.096, "c": 7.704, "beta": 107.12}, "sites": [["La", "2a", 0, 0, 0], ["La", "4i", 0.305, 0, 0.6628], ["La", "4i", 0.3068, 0, 0.1433], ["Pd", "4h", 0, 0.2457, 0.5], ["O", "4i", 0.0001, 0, 0.669], ["O", "4i", 0.499, 0, 0.6701], ["O", "8j", 0.1536, 0.2477, 0.0773], ["O", "8j", 0.1599, 0.261, 0.5794]], "relaxed_in": "r²SCAN", "starting_structure": "a guess, made by putting other elements into another crystal's structure, and relaxing or resizing it with learned potentials"}, "ground_state": {"method": "r²SCAN", "program": "dft", "energy_above_hull_meV_per_atom": 0, "magnetic_order": "ferromagnetic"}, "notes_on_the_results": {"notes": ["The conductivity isn't settled, since in 1 of the first 2 pairs of displaced supercells the electrons settled with other magnetic moments than the crystal's at rest. The supercells have other k-points and another smearing than the ground state, which can change a metal's moments too."]}, "run_times": {"this_calculation": ["Drawing of randomly displaced supercells: 2 s on 4 vCPUs (Intel Xeon).", "r²SCAN single point, 4 runs (spin-polarised): from 63 s (57 atoms, 3×3×3 k-mesh) to 1.9 min (95 atoms, 12 k-points) on 16 vCPUs (AMD EPYC), summing to 6.0 min.", "Together these used 96 vCPU-minutes."]}}